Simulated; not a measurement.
{"property": "how strain changes a point defect's energies", "host": "bixbyite Sc2O3", "formula": "Sc2O3", "defect": "N on a site of O paired with a vacancy of Sc", "symbol": "N_O–v_Sc", "method": "Plane-wave PAW DFT, in a supercell of 160 sites with one k-point away from Γ, Gaussian smearing of 0.01 eV and no symmetry, at 0 K and without vibrations, dispersion or spin–orbit coupling. Each charge starts from its own lowest site, structure and spin, which a search of many sites, rebonded shapes and random moves had found in r²SCAN and HSE06, without strain and with an older build. HSE06 relaxed the atoms to 0.005 eV/Å without strain, and to 0.01 at each strain of the series. DD-r²SCAN and r²SCAN each moved the atoms again, without strain. Each method has its own lattice and elastic constants, and its cutoff's middle is 510 eV in HSE06, 570 eV in DD-r²SCAN and 570 eV in r²SCAN. DD-r²SCAN is a dielectric-dependent global hybrid on r²SCAN, whose 23.5% of exact exchange is the inverse of r²SCAN's optical permittivity. Each relaxed cell was searched for lower electronic states, with an open shell's net spin held. A strained one starts from the unstrained structure and magnetic order, so another form may come lower under strain. Dipoles come from the stress less the perfect supercell's, averaged over the defect's own symmetry. Charged formation energies have Kumagai and Oba's correction, with r²SCAN's static permittivity and its slope in the strain. Their dipoles take the band edge's own slope, in place of the program's estimated offset.", "known_error": "Against measurements, and as a share of their mean size, HSE06 missed the volumes of 12 dopants in Si, Ge, GaAs and diamond by 20% on average, the pressure shifts of 16 levels in Si, Ge, GaAs and InP by 19%, and the traceless dipoles of 6 defects in Si and diamond by 26%, with every clear sign right. Most of those levels' shifts are largely the band's own. No other host was checked, and so no oxide or nitride.", "definitions": "Strain and stress are positive in tension. The conventional cell's a lies along x and its b in the plane of x and y, and tensors are listed as xx, yy, zz, yz, xz and xy. The elastic dipole is minus the formation energy's slope in the strain, with the atoms' chemical potentials fixed. The relaxation volume is that energy's slope in the pressure, where 1 Å³ is 6.24 meV/GPa. It's the crystal's change of volume at a fixed number of sites. An atom's listed neighbours are only its nearest, and may leave out bonds that are over about a tenth longer. So these volumes and the series leave out the new site that a vacancy's atom may take elsewhere, which its formation volume and enthalpy would include. A charged defect's values depend on where its electrons go, and have the Fermi level tied to the valence band's top unless they name the conduction band. Where a strain splits either edge, dipoles and slopes take its mean, while the series takes the highest valence state and the lowest conduction one. Under biaxial strain the crystal is a film on the named plane with a free face, and under uniaxial stress a bar along the named direction with free sides, both by linear elasticity. Planes or directions that are alike in HSE06 are listed apart where another method tells them apart. They may be alike only by chance. Otherwise that method's state has less symmetry, or a slight distortion was averaged away in HSE06, and then which of them is singled out is arbitrary. Slopes are for the printed orientation under each equivalent plane or direction. The series takes at each sign the one that lowers the energy most, as if the defect could turn. Each charge is oriented and turned by itself, so the difference of two charges' printed slopes needn't be a level's. The values hold only for the printed form and its copies under the host's symmetry. Any form on an unlike site or along an unlike bond wasn't strained, though it can lie close in energy and have slopes of the other sign.", "notes": ["By the search it can also take the charge -4, -3 and 0, at which it wasn't strained.", "All the methods share a supercell and k-point that needn't have the host's symmetry. Where an unpaired electron has nearly equal orbitals to choose from, that can pick one or turn the dipole.", "In HSE06 the correction for the charge's images gives +5 Å³ of the relaxation volume of the charge +4, which is less sure for that.", "At a biaxial strain of -2% in HSE06, the charge +4 may have changed its form, as an atom moved 0.41 Å.", "At a biaxial strain of +2% in HSE06, the charge +4 may have changed its form, as an atom moved 0.32 Å."], "host_crystal": {"space_group": "Ia-3", "a_b_c_Å": {"HSE06": [9.825, 9.825, 9.825], "DD-r²SCAN": [9.799, 9.799, 9.799], "r²SCAN": [9.834, 9.834, 9.834]}, "volume_per_atom_Å3": {"HSE06": 11.85, "DD-r²SCAN": 11.76, "r²SCAN": 11.89}, "bulk_modulus_GPa": {"HSE06": 182, "DD-r²SCAN": 192, "r²SCAN": 182}, "elastic_constants_in_HSE06_GPa": {"C11": 292, "C12": 128, "C44": 95}, "band_gap_eV": {"HSE06": 5.71, "DD-r²SCAN": 6.73, "r²SCAN": 4.44}, "gap_under_pressure_meV_per_GPa": {"HSE06": 8.1, "DD-r²SCAN": 8.1, "r²SCAN": 8.3}, "dipole_to_add_per_unit_charge_for_the_conduction_band_in_HSE06_eV": [1.5, 1.5, 1.5, 0.0, 0.0, 0.0]}, "states": [{"charge": 4, "net_spin_μB": 0, "structure_in_HSE06": {"point_group_within_0.1_Å": "1", "in_words": "One N lies between the sites, with 3 O at 1.22 to 1.27 Å. One O lies between the sites, with 1 N at 1.22 Å. A site of Sc, which in the perfect crystal has 6 neighbours at a mean 2.12 Å, is empty, with 1 O at 1.67 Å, 1 O at 1.83 Å and 2 O at 2.22 to 2.33 Å from its middle. A site of O, which in the perfect crystal has 4 neighbours at a mean 2.12 Å, is empty, with 3 Sc at 2.33 to 2.40 Å from its middle. A site of O, which in the perfect crystal has 4 neighbours at a mean 2.12 Å, is empty, with 3 Sc at 2.31 to 2.36 Å from its middle. The host's other largest moves are O by 0.56 Å and O by 0.52 Å.", "nearest_atoms_Å": ["O -0.17 -0.26 0.33", "N 0.06 -0.70 -0.78", "O 1.21 -0.82 -1.23", "O -0.87 -1.11 -1.53", "O 1.30 1.78 -1.97", "Sc 2.58 2.51 -0.62", "Sc 2.64 0.21 2.05", "O -1.66 1.68 -1.68", "Sc -2.56 0.41 2.08", "Sc 0.29 2.96 2.08", "Sc -2.66 -1.93 -0.42", "Sc -0.21 -2.33 2.13"]}, "Bader_charges_and_volumes_in_HSE06": "N +1.00 e and 5.0 Å³; O -0.57 e and 15.8 Å³; the perfect host's O -1.43 e and 14.1 Å³; the perfect host's Sc +2.14 e and 8.4 Å³", "elastic_dipole_eV": {"HSE06": [15.2, 13.7, 11.6, -3.1, -1.2, -5.2], "DD-r²SCAN": [14.6, 13.0, 10.7, -2.7, -1.2, -5.3], "r²SCAN": [14.7, 12.9, 10.8, -2.7, -1.2, -4.9]}, "relaxation_volume_Å3": {"HSE06": 11.8, "DD-r²SCAN": 10.7, "r²SCAN": 11.3}, "relaxation_volume_with_the_Fermi_level_at_the_conduction_band_Å3": {"HSE06": 17.1, "DD-r²SCAN": 15.9, "r²SCAN": 16.5}, "slopes_of_the_formation_energy": {"meV_per_%_of_biaxial_strain": {"(0 0 1)": {"HSE06": -187, "DD-r²SCAN": -182, "r²SCAN": -180}, "(0 1 0)": {"HSE06": -147, "DD-r²SCAN": -137, "r²SCAN": -138}, "(1 0 0)": {"HSE06": -121, "DD-r²SCAN": -107, "r²SCAN": -105}}, "meV_per_%_of_strain_under_uniaxial_stress": {"[1 1 0], [0 1 1]": {"HSE06": -7, "DD-r²SCAN": -6, "r²SCAN": -7}, "[1 -1 0]": {"HSE06": -135, "DD-r²SCAN": -135, "r²SCAN": -129}, "[1 0 -1]": {"HSE06": -71, "DD-r²SCAN": -67, "r²SCAN": -68}, "[1 0 1]": {"HSE06": -41, "DD-r²SCAN": -38, "r²SCAN": -38}, "[0 1 -1]": {"HSE06": -84, "DD-r²SCAN": -74, "r²SCAN": -73}}}}, {"charge": 2, "net_spin_μB": 0, "structure_in_HSE06": {"point_group_within_0.1_Å": "1", "in_words": "One N lies between the sites, with 2 O at 1.24 to 1.25 Å. A site of Sc, which in the perfect crystal has 6 neighbours at a mean 2.12 Å, is empty, with 2 O at 1.79 to 1.80 Å and 3 O at 2.27 to 2.37 Å from its middle. A site of O, which in the perfect crystal has 4 neighbours at a mean 2.12 Å, is empty, with 3 Sc at 2.27 to 2.33 Å from its middle. The host's other largest moves are O by 0.39 Å and O by 0.38 Å.", "nearest_atoms_Å": ["N 0.32 -0.20 0.92", "O 1.44 0.08 1.35", "O -0.17 -1.26 1.36", "O -0.68 -1.98 -1.31", "Sc -1.94 2.39 0.38", "O 1.84 0.98 -1.30", "Sc 0.42 1.94 -2.29", "Sc -1.88 -0.73 -2.34", "O 2.31 -1.95 -0.94"]}, "Bader_charges_and_volumes_in_HSE06": "N +0.61 e and 10.8 Å³", "elastic_dipole_eV": {"HSE06": [4.5, 5.2, 5.9, 0.3, 0.7, -2.6], "DD-r²SCAN": [3.8, 4.4, 5.2, 0.0, 0.9, -2.7], "r²SCAN": [3.9, 4.5, 5.2, 0.0, 0.9, -2.7]}, "relaxation_volume_Å3": {"HSE06": 4.6, "DD-r²SCAN": 3.7, "r²SCAN": 4.0}, "relaxation_volume_with_the_Fermi_level_at_the_conduction_band_Å3": {"HSE06": 7.2, "DD-r²SCAN": 6.3, "r²SCAN": 6.7}, "slopes_of_the_formation_energy": {"meV_per_%_of_biaxial_strain": {"(0 0 1)": {"HSE06": -45, "DD-r²SCAN": -36, "r²SCAN": -38}, "(0 1 0)": {"HSE06": -59, "DD-r²SCAN": -51, "r²SCAN": -51}, "(1 0 0)": {"HSE06": -71, "DD-r²SCAN": -62, "r²SCAN": -62}}, "meV_per_%_of_strain_under_uniaxial_stress": {"[1 1 0]": {"HSE06": 16, "DD-r²SCAN": 20, "r²SCAN": 19}, "[1 -1 0]": {"HSE06": -50, "DD-r²SCAN": -48, "r²SCAN": -48}, "[1 0 -1]": {"HSE06": -13, "DD-r²SCAN": -9, "r²SCAN": -8}, "[1 0 1]": {"HSE06": -32, "DD-r²SCAN": -31, "r²SCAN": -30}, "[0 1 -1]": {"HSE06": -23, "DD-r²SCAN": -23, "r²SCAN": -23}, "[0 1 1]": {"HSE06": -31, "DD-r²SCAN": -24, "r²SCAN": -24}}}}, {"charge": 1, "net_spin_μB": 1, "structure_in_HSE06": {"point_group_within_0.04_Å": "1", "in_words": "One N lies between the sites, with 2 O at 1.35 to 1.36 Å. A site of Sc, which in the perfect crystal has 6 neighbours at a mean 2.12 Å, is empty, with 2 O at 1.89 to 1.91 Å and 3 O at 2.31 to 2.41 Å from its middle. A site of O, which in the perfect crystal has 4 neighbours at a mean 2.12 Å, is empty, with 3 Sc at 2.25 to 2.34 Å from its middle. The host's other largest moves are O by 0.32 Å and O by 0.30 Å. The largest moments, in μB, are 0.60 on N, 0.14 on O and 0.14 on O.", "nearest_atoms_Å": ["N 0.26 -0.12 0.91", "O 1.46 0.17 1.45", "O -0.23 -1.29 1.42", "Sc -1.89 2.33 0.38", "O -0.65 -2.03 -1.36", "Sc 0.45 1.91 -2.30", "O 1.89 0.94 -1.34", "Sc -1.85 -0.77 -2.35", "O 2.36 -2.00 -0.97"]}, "Bader_charges_and_volumes_in_HSE06": "N +0.24 e and 12.3 Å³", "elastic_dipole_eV": {"HSE06": [-0.2, 0.2, 3.6, 0.7, -0.3, -2.9], "DD-r²SCAN": [-0.9, -0.5, 3.1, 0.5, -0.2, -3.0], "r²SCAN": [-0.6, -0.2, 3.1, 0.4, -0.1, -2.9]}, "relaxation_volume_Å3": {"HSE06": 1.1, "DD-r²SCAN": 0.5, "r²SCAN": 0.7}, "relaxation_volume_with_the_Fermi_level_at_the_conduction_band_Å3": {"HSE06": 2.4, "DD-r²SCAN": 1.8, "r²SCAN": 2.0}, "slopes_of_the_formation_energy": {"meV_per_%_of_biaxial_strain": {"(0 0 1)": {"HSE06": 32, "DD-r²SCAN": 41, "r²SCAN": 36}, "(0 1 0)": {"HSE06": -32, "DD-r²SCAN": -26, "r²SCAN": -26}, "(1 0 0)": {"HSE06": -40, "DD-r²SCAN": -34, "r²SCAN": -35}}, "meV_per_%_of_strain_under_uniaxial_stress": {"[1 1 0]": {"HSE06": 48, "DD-r²SCAN": 52, "r²SCAN": 50}, "[1 -1 0], [0 1 1]": {"HSE06": -24, "DD-r²SCAN": -20, "r²SCAN": -20}, "[1 0 -1]": {"HSE06": -16, "DD-r²SCAN": -13, "r²SCAN": -11}, "[1 0 1]": {"HSE06": -9, "DD-r²SCAN": -7, "r²SCAN": -9}, "[0 1 -1]": {"HSE06": -7, "DD-r²SCAN": -7, "r²SCAN": -8}}}}], "levels": [{"transition": "(+4/+2)", "notes": ["These charges' lowest forms are different centres, on unlike sites, along unlike axes or with their parts exchanged. So this level and its shifts hold only if the defect can move from one to the other."], "above_the_valence_band_eV": {"HSE06": 1.08, "DD-r²SCAN": 1.44, "r²SCAN": 0.24}, "growth_of_its_distance_from_the_valence_band_meV_per_GPa": {"HSE06": -23, "DD-r²SCAN": -22, "r²SCAN": -23}, "growth_of_its_distance_from_the_conduction_band_meV_per_GPa": {"HSE06": 31, "DD-r²SCAN": 30, "r²SCAN": 31}}, {"transition": "(+2/+1)", "above_the_valence_band_eV": {"HSE06": 2.28, "DD-r²SCAN": 2.58, "r²SCAN": 1.47}, "growth_of_its_distance_from_the_valence_band_meV_per_GPa": {"HSE06": -22, "DD-r²SCAN": -20, "r²SCAN": -21}, "growth_of_its_distance_from_the_conduction_band_meV_per_GPa": {"HSE06": 30, "DD-r²SCAN": 29, "r²SCAN": 29}}], "agreement_of_the_methods": "Each of the defect's volumes and slopes has 3 methods. Of the 34 that aren't close to zero, they agree on every sign, and their range is a median 13% of the largest size. They agree on the order of the charges' volumes.", "series_in_HSE06": {"hydrostatic_pressure": {"volume_change_%": [-1.5, 0.0, 1.5], "pressure_GPa": [2.83, 0.0, -2.64], "band_gap_eV": [5.734, 5.712, 5.69], "charge_+4": {"change_in_formation_energy_meV": [188, 0, -210], "the_same_at_the_conduction_band_meV": [275, 0, -299], "mean_distance_from_N_to_its_3_nearest_O_Å": [1.238, 1.239, 1.239], "mean_distance_from_an_empty_site_of_Sc_to_its_neighbours_less_any_that_has_left_its_site_Å": [1.988, 2.012, 2.036]}, "charge_+2": {"change_in_formation_energy_meV": [68, 0, -87], "the_same_at_the_conduction_band_meV": [111, 0, -132], "mean_distance_from_N_to_its_2_nearest_O_Å": [1.244, 1.245, 1.246], "mean_distance_from_an_empty_site_of_Sc_to_its_neighbours_less_any_that_has_left_its_site_Å": [2.084, 2.106, 2.127]}, "charge_+1": {"change_in_formation_energy_meV": [10, 0, -28], "the_same_at_the_conduction_band_meV": [32, 0, -50], "mean_distance_from_N_to_its_2_nearest_O_Å": [1.352, 1.354, 1.355], "mean_distance_from_an_empty_site_of_Sc_to_its_neighbours_less_any_that_has_left_its_site_Å": [2.145, 2.168, 2.191]}, "(+4/+2)_between_different_centres_above_the_valence_band_eV": [1.021, 1.081, 1.143], "(+2/+1)_above_the_valence_band_eV": [2.227, 2.284, 2.343]}, "biaxial_strain_on_(0 0 1)_unless_another_is_named": {"strain_%": [-2.0, -1.0, 0.0, 1.0, 2.0], "stress_GPa": [-6.55, -3.17, 0.0, 2.97, 5.76], "volume_change_per_unit_strain": 1.13, "band_gap_eV": [5.673, 5.697, 5.712, 5.649, 5.582], "rise_of_the_valence_top_beyond_its_mean_slope_meV": [67, 31, 0, 46, 92], "charge_+4": {"plane": ["(1 0 0)", "(1 0 0)", null, "(0 0 1)", "(0 0 1)"], "change_in_formation_energy_meV": [358, 205, 0, -27, -101], "the_same_at_the_conduction_band_meV": [201, 144, 0, -280, -623], "mean_distance_from_N_to_its_3_nearest_O_Å": [1.238, 1.238, 1.239, 1.239, 1.239], "mean_distance_from_an_empty_site_of_Sc_to_its_neighbours_less_any_that_has_left_its_site_Å": [1.926, 1.975, 2.012, 2.025, 2.032]}, "charge_+2": {"plane": ["(0 0 1)", "(0 0 1)", null, "(1 0 0)", "(1 0 0)"], "change_in_formation_energy_meV": [144, 89, 0, 1, -35], "the_same_at_the_conduction_band_meV": [65, 58, 0, -126, -296], "mean_distance_from_N_to_its_2_nearest_O_Å": [1.244, 1.245, 1.245, 1.246, 1.246], "mean_distance_from_an_empty_site_of_Sc_to_its_neighbours_less_any_that_has_left_its_site_Å": [2.081, 2.093, 2.106, 2.124, 2.142]}, "charge_+1": {"plane": ["(0 0 1)", "(0 0 1)", null, "(1 0 0)", "(1 0 0)"], "change_in_formation_energy_meV": [-66, -18, 0, -11, -50], "the_same_at_the_conduction_band_meV": [-106, -33, 0, -74, -181], "mean_distance_from_N_to_its_2_nearest_O_Å": [1.349, 1.352, 1.354, 1.354, 1.355], "mean_distance_from_an_empty_site_of_Sc_to_its_neighbours_less_any_that_has_left_its_site_Å": [2.14, 2.154, 2.168, 2.187, 2.207]}, "(+4/+2)_between_different_centres_above_the_valence_band_eV": [0.974, 1.023, 1.081, 1.095, 1.114], "(+2/+1)_above_the_valence_band_eV": [2.074, 2.178, 2.284, 2.273, 2.269]}, "uniaxial_stress_along_[1 1 0]_unless_another_is_named": {"strain_%": [-1.0, 0.0, 1.0], "stress_GPa": [-2.39, 0.0, 2.29], "volume_change_per_unit_strain": 0.43, "band_gap_eV": [5.704, 5.712, 5.688], "rise_of_the_valence_top_beyond_its_mean_slope_meV": [15, 0, 18], "charge_+4": {"direction": ["[1 1 0]", null, "[1 -1 0]"], "change_in_formation_energy_meV": [52, 0, -73], "the_same_at_the_conduction_band_meV": [19, 0, -170], "mean_distance_from_N_to_its_3_nearest_O_Å": [1.238, 1.239, 1.239], "mean_distance_from_an_empty_site_of_Sc_to_its_neighbours_less_any_that_has_left_its_site_Å": [2.011, 2.012, 2.023]}, "charge_+2": {"direction": ["[1 1 0]", null, "[1 -1 0]"], "change_in_formation_energy_meV": [8, 0, -21], "the_same_at_the_conduction_band_meV": [-9, 0, -70], "mean_distance_from_N_to_its_2_nearest_O_Å": [1.245, 1.245, 1.245], "mean_distance_from_an_empty_site_of_Sc_to_its_neighbours_less_any_that_has_left_its_site_Å": [2.1, 2.106, 2.109]}, "charge_+1": {"direction": ["[1 1 0]", null, "[1 -1 0]"], "change_in_formation_energy_meV": [-40, 0, -12], "the_same_at_the_conduction_band_meV": [-48, 0, -37], "mean_distance_from_N_to_its_2_nearest_O_Å": [1.352, 1.354, 1.354], "mean_distance_from_an_empty_site_of_Sc_to_its_neighbours_less_any_that_has_left_its_site_Å": [2.161, 2.168, 2.172]}, "(+4/+2)_between_different_centres_above_the_valence_band_eV": [1.059, 1.081, 1.107], "(+2/+1)_above_the_valence_band_eV": [2.237, 2.284, 2.293]}}, "run_times": ["HSE06 relaxation and search for lower states of the perfect supercell, in the DFT code (160 atoms): 33 s on one H200.", "HSE06 relaxation and search for lower states, in the DFT code, 3 runs (159 atoms): 33 to 42 s each on one H100.", "HSE06 relaxations and searches for lower states under strain of the perfect supercell, in the DFT code, 5 runs (160 atoms): 65 to 115 s each on one H200.", "HSE06 relaxations and searches for lower states under strain, in the DFT code, 3 runs (159 atoms): 195 to 257 s each on one H100.", "DD-r²SCAN relaxation and search for lower states of the perfect supercell, in the DFT code (160 atoms): 51 s on one H200.", "DD-r²SCAN relaxation and search for lower states, in the DFT code, 3 runs (159 atoms): 49 to 55 s each on one H100.", "r²SCAN relaxation and search for lower states of the perfect supercell, in the DFT code (160 atoms): 311 s on 8 vCPUs (AMD EPYC).", "r²SCAN relaxation and search for lower states, in the DFT code, 3 runs (159 atoms): 365 to 648 s each on 8 vCPUs (AMD EPYC 9755)."]}